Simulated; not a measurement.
{"series": "Wet etching by H₃O⁺ (hydrolysis), with 3 further water molecules: Ge–SiH₃, with OH or SiH₃ on the centre", "what_changes": "the number of SiH₃ groups on the centre", "about": "These values are gathered from the members' own records, and the series may have further members that aren't given here. A pair of members is compared in the methods that have both. The methods disagree on it if two put it in opposite orders, each by more than any stated margin, and it's otherwise too close to tell if one is within that margin. Signs are counted likewise. A percentage is null where the mean size is within the margin. Agreement between methods doesn't show that they're right.", "quantities": [{"quantity": "the free-energy barrier at 25 °C, in kJ/mol, as the largest rise from the separate reactants, their complex or an intermediate", "methods_and_checks": ["Each cluster is a free molecule, whose name gives the bond that breaks after a dash, or as atoms 1 and 2 of its SMILES, and one step's rate isn't a film's etch rate. The functionals' values are def2-TZVPD single points by PySCF 2.15.1, in SMD water unless another continuum is named, on B3LYP-D4's structures, which a learned potential proposed, and with B3LYP-D4's vibrations. Any CCSD(T) is Psi4 1.11's DLPNO, with MP2's correction to the basis limit and ωB97M-V's solvation. The separate reactants are the cluster alone, and the etchant with its waters, each at 1 mol/L but for water, which is pure. Every method's barrier is along the path whose top is the lowest found by ωB97M-V, though it may start from a minimum beside that path, and every method's highest free energy is on that same path, which needn't be the lowest by the other methods. These calculations missed their check against measurements. ωB97M-V's barriers are 13 kJ/mol (17%) off on average for molecules in water, and order 49 of 53 clearly different pairs rightly, but its differences are about as far off as the measured ones are large. Against films' etch rates it's 27 kJ/mol (30%) off for Si, Ge and their compounds, and 44 (54%) too low for metals' oxides. It orders only 24 of 35 clear pairs of films rightly, and wrongly makes nitride faster than silica in dilute HF, and Ge slower than Si in H₂O₂.", {"for": ["Ge(OH)₃–SiH₃", "Ge(SiH₃)(OH)₂–SiH₃", "Ge(SiH₃)₂(OH)–SiH₃"], "about": "H₃O⁺ has to stay beside the bond, and one of its own few waters attacks, so its barrier is probably higher than in a bath. "}, "Water's own path also runs in such a bath, so a barrier above water's doesn't mean that this etchant slows the step."], "members": [{"member": "Ge(OH)₃–SiH₃", "note": "Dissociative.", "ωB97M-V": 231.9, "PBE0-D3(BJ)": 220.7, "r²SCAN-D4": 208.5, "LC-ωPBE-D3(BJ)": 237.6, "ωB97M-V in C-PCM": 229.7}, {"member": "Ge(SiH₃)(OH)₂–SiH₃", "note": "Direct.", "ωB97M-V": 193.7, "PBE0-D3(BJ)": 185.3, "r²SCAN-D4": 182.5, "LC-ωPBE-D3(BJ)": 205.5, "ωB97M-V in C-PCM": 207.1}, {"member": "Ge(SiH₃)₂(OH)–SiH₃", "note": "Direct.", "ωB97M-V": 181.1, "PBE0-D3(BJ)": 176.8, "r²SCAN-D4": 174.4, "LC-ωPBE-D3(BJ)": 191.1, "ωB97M-V in C-PCM": 188.6}, {"member": "Ge(SiH₃)₃–SiH₃", "note": "Dissociative.", "ωB97M-V": 211.8, "PBE0-D3(BJ)": 206.4, "r²SCAN-D4": 200.6, "LC-ωPBE-D3(BJ)": 216.8, "ωB97M-V in C-PCM": 208.1}], "agreement": {"margin": 4.0, "all methods": {"on_each_member's_sign": {"agree": 4, "disagree": 0}, "on_each_pair's_order": {"agree": 5, "disagree": 0, "too_close_to_tell": 1}}, "PBE0-D3(BJ) against ωB97M-V": {"on_each_member's_sign": {"agree": 4, "disagree": 0}, "on_each_pair's_order": {"agree": 6, "disagree": 0}, "mean_difference": -7.32, "mean_absolute_difference_as_percent_of_the_mean_size": 3.6, "mean_absolute_difference_in_changes_between_members_as_percent_of_their_mean_size": 13.9}, "r²SCAN-D4 against ωB97M-V": {"on_each_member's_sign": {"agree": 4, "disagree": 0}, "on_each_pair's_order": {"agree": 6, "disagree": 0}, "mean_difference": -13.1, "mean_absolute_difference_as_percent_of_the_mean_size": 6.4, "mean_absolute_difference_in_changes_between_members_as_percent_of_their_mean_size": 29.4}, "LC-ωPBE-D3(BJ) against ωB97M-V": {"on_each_member's_sign": {"agree": 4, "disagree": 0}, "on_each_pair's_order": {"agree": 6, "disagree": 0}, "mean_difference": 8.12, "mean_absolute_difference_as_percent_of_the_mean_size": 4.0, "mean_absolute_difference_in_changes_between_members_as_percent_of_their_mean_size": 14.5}, "ωB97M-V in C-PCM against ωB97M-V": {"on_each_member's_sign": {"agree": 4, "disagree": 0}, "on_each_pair's_order": {"agree": 5, "disagree": 0, "too_close_to_tell": 1}, "mean_difference": 3.75, "mean_absolute_difference_as_percent_of_the_mean_size": 3.3, "mean_absolute_difference_in_changes_between_members_as_percent_of_their_mean_size": 35.8}}}, {"quantity": "the path's highest free energy above the separate reactants at 25 °C, in kJ/mol", "methods_and_checks": ["Each cluster is a free molecule, whose name gives the bond that breaks after a dash, or as atoms 1 and 2 of its SMILES, and one step's rate isn't a film's etch rate. The functionals' values are def2-TZVPD single points by PySCF 2.15.1, in SMD water unless another continuum is named, on B3LYP-D4's structures, which a learned potential proposed, and with B3LYP-D4's vibrations. Any CCSD(T) is Psi4 1.11's DLPNO, with MP2's correction to the basis limit and ωB97M-V's solvation. The separate reactants are the cluster alone, and the etchant with its waters, each at 1 mol/L but for water, which is pure. Every method's barrier is along the path whose top is the lowest found by ωB97M-V, though it may start from a minimum beside that path, and every method's highest free energy is on that same path, which needn't be the lowest by the other methods. These calculations missed their check against measurements. ωB97M-V's barriers are 13 kJ/mol (17%) off on average for molecules in water, and order 49 of 53 clearly different pairs rightly, but its differences are about as far off as the measured ones are large. Against films' etch rates it's 27 kJ/mol (30%) off for Si, Ge and their compounds, and 44 (54%) too low for metals' oxides. It orders only 24 of 35 clear pairs of films rightly, and wrongly makes nitride faster than silica in dilute HF, and Ge slower than Si in H₂O₂.", {"for": ["Ge(OH)₃–SiH₃", "Ge(SiH₃)(OH)₂–SiH₃", "Ge(SiH₃)₂(OH)–SiH₃"], "about": "H₃O⁺ has to stay beside the bond, and one of its own few waters attacks, so its barrier is probably higher than in a bath. "}, "Water's own path also runs in such a bath, so a barrier above water's doesn't mean that this etchant slows the step."], "members": [{"member": "Ge(OH)₃–SiH₃", "ωB97M-V": 231.9, "PBE0-D3(BJ)": 220.7, "r²SCAN-D4": 208.5, "LC-ωPBE-D3(BJ)": 237.6, "ωB97M-V in C-PCM": 229.7}, {"member": "Ge(SiH₃)(OH)₂–SiH₃", "ωB97M-V": 193.7, "PBE0-D3(BJ)": 185.3, "r²SCAN-D4": 182.5, "LC-ωPBE-D3(BJ)": 205.5, "ωB97M-V in C-PCM": 207.1}, {"member": "Ge(SiH₃)₂(OH)–SiH₃", "ωB97M-V": 181.1, "PBE0-D3(BJ)": 176.8, "r²SCAN-D4": 174.4, "LC-ωPBE-D3(BJ)": 191.1, "ωB97M-V in C-PCM": 188.6}, {"member": "Ge(SiH₃)₃–SiH₃", "ωB97M-V": 211.8, "PBE0-D3(BJ)": 206.4, "r²SCAN-D4": 200.6, "LC-ωPBE-D3(BJ)": 216.8, "ωB97M-V in C-PCM": 208.1}], "agreement": {"margin": 4.0, "all methods": {"on_each_member's_sign": {"agree": 4, "disagree": 0}, "on_each_pair's_order": {"agree": 5, "disagree": 0, "too_close_to_tell": 1}}, "PBE0-D3(BJ) against ωB97M-V": {"on_each_member's_sign": {"agree": 4, "disagree": 0}, "on_each_pair's_order": {"agree": 6, "disagree": 0}, "mean_difference": -7.32, "mean_absolute_difference_as_percent_of_the_mean_size": 3.6, "mean_absolute_difference_in_changes_between_members_as_percent_of_their_mean_size": 13.9}, "r²SCAN-D4 against ωB97M-V": {"on_each_member's_sign": {"agree": 4, "disagree": 0}, "on_each_pair's_order": {"agree": 6, "disagree": 0}, "mean_difference": -13.1, "mean_absolute_difference_as_percent_of_the_mean_size": 6.4, "mean_absolute_difference_in_changes_between_members_as_percent_of_their_mean_size": 29.4}, "LC-ωPBE-D3(BJ) against ωB97M-V": {"on_each_member's_sign": {"agree": 4, "disagree": 0}, "on_each_pair's_order": {"agree": 6, "disagree": 0}, "mean_difference": 8.12, "mean_absolute_difference_as_percent_of_the_mean_size": 4.0, "mean_absolute_difference_in_changes_between_members_as_percent_of_their_mean_size": 14.5}, "ωB97M-V in C-PCM against ωB97M-V": {"on_each_member's_sign": {"agree": 4, "disagree": 0}, "on_each_pair's_order": {"agree": 5, "disagree": 0, "too_close_to_tell": 1}, "mean_difference": 3.75, "mean_absolute_difference_as_percent_of_the_mean_size": 3.3, "mean_absolute_difference_in_changes_between_members_as_percent_of_their_mean_size": 35.8}}}]}